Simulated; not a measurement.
{"reaction": "Mo((CH3)3CN)2(N(CH3)2)2 + HCOOH → Mo((CH3)3CN)2(N(CH3)2)(HCOO) + HN(CH3)2", "what": "Protolysis in the gas: the HCOO of HCOOH takes the place of N(CH3)2 on Mo, and that leaves with its H.", "abbreviations": {"(CH3)3CN": "tert-butylimido, bound by N", "HCOO": "formate"}, "about": "One reaction of two uncharged molecules in the gas. The first is a precursor for atomic layer or chemical vapour deposition, a fragment of one or the product of its earlier exchanges, and the other a co-reactant, etchant, by-product or radical that it may meet. Such reactions run where doses overlap, and are only analogues of those on a surface. The reaction was listed by rule, so the same pair may react faster in another way, and its molecules may never have been made. Each is taken as a monomer, though some, such as BH3 and many of Al's, dimerise. Formulas show which atoms are joined, and no multiple bonds.", "method": {"program": "PySCF 2.15.1, in Gaussian basis sets with density fitting. Elements beyond Kr have scalar-relativistic core potentials, and lighter ones no relativity.", "search": "The learned potential OrbMol-v2 searched each molecule's shapes, conformers and spins. It sought the path from random guesses with the bonds half made, and by drawing the free molecules together, and followed each saddle down on both sides. Isomers of one complex are taken to interconvert freely.", "structures": "The lowest few forms of each molecule and the lowest path's saddles were relaxed in ωB97X-D3(BJ), in def2-TZVP with def2-SVP on C and H. So were that path's intermediates, and the reactants' complex and the deepest one where the potential binds them by over 34 kJ/mol, in one whole spin. That functional also gave the harmonic vibrations (by finite differences), the dipoles, the Mayer bond orders and the Hirshfeld charges, whose free atoms are spherical, spin-restricted Hartree–Fock ones.", "energies": "Single points on those structures in def2-TZVPD, with no counterpoise correction. ωB97M-V is the main method, and each molecule has the spin that is lowest in it. Open shells are unrestricted, and so is a singlet saddle, pair's complex or molecule with a partly filled d shell, where ωB97X-D3(BJ) finds that lower. Those states were tested for stability only in that functional, from which the others start. The d⁰ molecules of Cr, Ru and Os were tested too, unless a doubt says otherwise, but are taken as open shells only where all four functionals prefer that by 8 kJ/mol or more, since exact exchange favours it. Other singlet molecules are restricted and untested. r²SCAN has no exact exchange, and usually puts barriers too low. Spin–orbit coupling is left out, but for the levels of free O, OH and halogen atoms, which are from separate first-order PBE0 runs in our DFT code.", "thermal_terms": "Ideal gases at 1 bar, of rigid rotors with unscaled harmonic vibrations, each in one conformer. The entropy of modes under about 100 cm⁻¹ is damped by Grimme's formula. All the methods share these terms.", "rates": "Transition-state theory from the free reactants over each saddle, with Eckart's tunnelling. That is in series with their meeting, as hard spheres 5 Å across, and with the products' parting, by detailed balance with such a meeting (or for a single product, with its falling apart at kT/h). They're forward rates, in the limit of high pressure, with any complex in a steady state. An error of 10 kJ/mol changes one eightfold at 300 °C. The shared entropies' error can be tenfold too, and isn't in the spread."}, "known_errors": ["Against measurements on small molecules, ωB97M-V missed three of our five marks. Its reaction enthalpies are off by 7 kJ/mol on average (8%) in 27 cases with no transition metal, which passed, and by 20 (24%) in 14 with one, which missed. Its 16 rates of abstraction are off threefold on average, which passed. Its 12 other rates are off twentyfold, and their changes between like cases by 106%, which missed. The worst are its only two of transition metals: Ti(NMe2)4 with NH3 is ten million times too slow, for no known reason, and Fe(CO)4 with H2, which changes spin, 20,000 times too fast. Its 20 activation energies are off by 7 kJ/mol (42%), which missed. In that order CCSD(T), which lacks that Ti case, is off by 6%, 16%, elevenfold, eightfold and 21%. Four more cases have no calculated rate. Nearly all the rates are of silanes and germanes, and none is of Mo, W, Ru, Rh or Ir, nor of an exchange between centres, a silylation, an addition to an oxo or a transfer of O.", "In 47 random cases with a rate, most of them small, a separate search from other random starts gave one over ten times higher in 1 (2%), by 300,000 times, and over ten times lower in 2.", "DFT refines only the potential's lowest saddle for a stage, unless that fails. "], "molecules": {"Mo((CH3)3CN)2(N(CH3)2)2": {"spin": "singlet", "reacting_bonds": ["Mo–N 1.96 Å, order 0.81"], "charges_e": ["Mo +0.76"], "dipole_D": 0.44, "symmetry_number": 2}, "HCOOH": {"spin": "singlet", "reacting_bonds": ["H–O 0.97 Å, order 0.95"], "dipole_D": 1.52, "symmetry_number": 1}, "Mo((CH3)3CN)2(N(CH3)2)(HCOO)": {"spin": "singlet", "reacting_bonds": ["Mo–O 2.04 Å, order 0.56; summed over that group's 2 donor atoms, 0.77"], "charges_e": ["Mo +0.79"], "dipole_D": 2.83, "symmetry_number": 1}, "HN(CH3)2": {"spin": "singlet", "reacting_bonds": ["H–N 1.01 Å, order 0.98"], "dipole_D": 1.07, "symmetry_number": 1}}, "reaction_enthalpy_at_298_K_kJ_mol": {"ωB97M-V": -45.2, "PW6B95-D3(BJ)": -45.7, "PBE0-D3(BJ)": -37.8, "r²SCAN-D4": -44.6, "range": "7.9 kJ/mol, 18% of their mean size", "signs": "agree"}, "of_which_zero_point_kJ_mol": 4.7, "reaction_entropy_at_298_K_J_mol_K": -11.7, "ωB97M-V_reaction_free_energy_at_1_bar_kJ_mol": {"100 °C": -41.3, "200 °C": -40.7, "300 °C": -40.2, "400 °C": -39.8}, "paths": [{"whole_spin": "singlet", "tries": 200, "path": "The lowest that one search found. A lower one may exist.", "another_search": "Those tries were in two searches, and the other's path is 2.8 powers of ten slower at 300 °C in ωB97M-V.", "stages": [{"no_barrier": "On the potential the free reactants can fall together into the products' complex with no barrier. ωB97X-D3(BJ) single points at 22 places on that approach, from +8 to -99 kJ/mol over those molecules in their lowest spins, show none over 4 kJ/mol, though one between two of them wouldn't show, and that functional and basis tend to bind more than ωB97M-V does."}], "lowest_complexes_found": [{"what": "the products' complex", "enthalpy_over_the_free_reactants_at_298_K_kJ_mol": {"ωB97M-V": -99.9, "PW6B95-D3(BJ)": -96.9, "PBE0-D3(BJ)": -93.9, "r²SCAN-D4": -100.6, "range": "6.7 kJ/mol, 7% of their mean size", "signs": "agree"}, "entropy_at_298_K_J_mol_K": -207.3, "parting": ["Mo–N 2.27 Å, order 0.45", "H–O 1.84 Å, order 0.11"], "forming": ["Mo–O 2.13 Å, order 0.45; summed over that group's 2 donor atoms, 0.50", "H–N 1.03 Å, order 0.90"], "charge_on_the_first_reactants_atoms_e": 0.27}, {"what": "the reactants' complex", "enthalpy_over_the_free_reactants_at_298_K_kJ_mol": {"ωB97M-V": -45.5, "PW6B95-D3(BJ)": -39.5, "PBE0-D3(BJ)": -47.8, "r²SCAN-D4": -48.7, "range": "9.2 kJ/mol, 20% of their mean size", "signs": "agree"}, "entropy_at_298_K_J_mol_K": -180.2, "parting": ["Mo–N 2.02 Å, order 0.69", "H–O 1.03 Å, order 0.83"], "forming": ["Mo–O 3.78 Å, order 0.02", "H–N 1.64 Å, order 0.12"], "charge_on_the_first_reactants_atoms_e": 0.12}]}], "rates": {"caution": "Some of these results are doubtful; see the notes after them.", "no_saddle": "The methods enter only by the reaction's free energy, so their agreement says nothing of the rate's error.", "°C": [100, 200, 300, 400], "log10_rate_constant_cm3_per_molecule_and_s": {"hard spheres": [-9.5, -9.4, -9.4, -9.3]}, "ωB97M-V_log10_chance_per_collision": [0.0, 0.0, 0.0, 0.0], "ωB97M-V_limited_at_300_°C_by": "the reactants' meeting, so this is only a ceiling, and the need to line up can make the real rate far lower", "notes_on_the_results": {"caution": ["The other search's path has a saddle, whose enthalpy in ωB97M-V is -45 kJ/mol over the free reactants, and gives a log10 rate constant of -12.2 at 300 °C. The path here may go through as narrow a pass, whose entropy its ceiling leaves out, so the real rate may be as low as that."]}}, "doubts": ["Some of these results are doubtful; see the notes after them."], "notes_on_the_results": {"doubts": ["The other search's path has a saddle, whose enthalpy in ωB97M-V is -45 kJ/mol over the free reactants, and gives a log10 rate constant of -12.2 at 300 °C. The path here may go through as narrow a pass, whose entropy its ceiling leaves out, so the real rate may be as low as that."]}, "run_times": ["search over shapes, conformers and spins, with the learned potential OrbMol-v2, 2 runs (42 to 47 atoms): 359 to 395 s each on 16 vCPUs (AMD EPYC).", "ωB97X-D3(BJ) relaxations and vibrations, and single points in four functionals, in PySCF, 2 runs (42 to 47 atoms): 9,578 to 12,255 s each on 32 vCPUs (AMD EPYC, Intel Xeon).", "search over shapes, conformers and spins, with the learned potential OrbMol-v2, 2 runs (5 to 10 atoms): 21 to 25 s each on 4 vCPUs (AMD EPYC).", "ωB97X-D3(BJ) relaxations and vibrations, and single points in four functionals, in PySCF, 2 runs (5 to 10 atoms): 63 to 95 s each on 4 vCPUs (AMD EPYC).", "search for a reaction's path, with the learned potential OrbMol-v2 (52 atoms): 5,644 s on 16 vCPUs (AMD EPYC).", "ωB97X-D3(BJ) saddle search and vibrations, and single points in four functionals, in PySCF (52 atoms): 48,881 s on 32 vCPUs (AMD EPYC).", "ωB97X-D3(BJ) relaxation of a complex, its vibrations, and single points in four functionals, in PySCF, 4 runs (52 atoms): 23,054 to 33,771 s each on 32 vCPUs (AMD EPYC).", "search for a reaction's path, with the learned potential OrbMol-v2 (52 atoms): 2,670 s on 32 vCPUs (AMD EPYC).", "ωB97X-D3(BJ) single points along a path, in PySCF (52 atoms): 2,310 s on 32 vCPUs (AMD EPYC)."]}